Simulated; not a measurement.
{"subject": "Diffusion of Zn in place of Al, with one Al vacancy, along the Σ3 (112)[1-10] symmetric tilt boundary of IrAl (CsCl type)", "series": ["Vacancies, alone or with a guest, diffusing along the Σ3 (112)[1-10] symmetric tilt boundary of IrAl (CsCl type), in which the moving element changes", "Diffusion of Zn in place of Al, with one Al vacancy, along grain boundaries of IrAl (CsCl type), in which the boundary changes"], "method": "Plane-wave PAW r²SCAN, at a cutoff of 570 eV, with no spin–orbit coupling, zero-point energy, tunnelling or entropy. The periodic cell has 160 sites and one defect, 9.9 Å from its images. Its size is fixed, as are the atoms at its second boundary, 12.4 Å away. The perfect crystal's cell has 128 sites, and meshes that are about as dense. The perfect crystal's lowest form was also relaxed in r²SCAN in a cell of 432 sites. That changes its lowest energy by -0.14 eV in r²SCAN, and the segregation energies count from there. PBEsol and RPBE take r²SCAN's change. The perfect crystal's barriers are still the smaller cell's. A learned potential proposed the defect's forms and the hops between them, some of several atoms at once, within about 4.5 Å of the boundary. An optimiser of ours then relaxed on r²SCAN's forces the forms that might be lowest, and the forms and saddles of the lowest routes, aiming at 0.03 eV/Å, on 4 k-points and with a Gaussian smearing of 0.25 eV. Those runs had no spin. It passed by those of the host's hops that the potential, corrected by the case's DFT results, put about 0.3 eV or more under their route's top. Hops in which atoms pass from site to site in a ring round the cell, or that take an antisite about half its width from the rest of the defect, were left out. Each relaxed hop was traced from end to end, in steps that move no atom by more than about 1 Å, so a short one may have no points but its ends and its top. No frequencies were calculated. Each energy is a single point on 27 k-points, with a search for lower electronic states, extrapolated from a smearing of 0.15 eV. There the program solves a few k-points and interpolates to the rest, and the search's trials take a coarser mesh. The other methods are such single points on r²SCAN's deciding structures, on 27 k-points, scaled to their own volume of IrAl: PBEsol (330 eV, lengths × 0.9984) and RPBE (330 eV, lengths × 1.0128). Lengths, charges and moments are r²SCAN's. A route is a chain of hops that carries Zn on without end, at least partly along the named direction, and its migration barrier is its highest point over that defect's lowest form. A guest and its vacancy or extra atom travel together, within about half the cell's width, so routes on which they part are left out. Of the host's atoms only Al was sent from site to site, so forms and routes with antisites weren't sought, though any that turned up count. They could raise or lower the barrier. Each migration barrier counts from the lowest state in its own cell, so where the boundary binds the mover it can have a higher one than the crystal and still carry more.", "known_errors": "In random cases without a gap, a second search, twice as hard and on another potential, changed the easiest direction's value by 0.03 eV on average (2% of the mean value), and by over 0.1 eV in 4 of 32, and the other direction's by 0.02 eV on average (1% of the mean value), and by over 0.1 eV in 3 of 32. In tests, mostly of metals' grain boundaries, a new search in a cell of about twice the area changed the easiest direction's value by 0.15 eV on average (8% of the mean value), and by over 0.1 eV in 7 of 12, and the other direction's by 0.13 eV on average (6% of the mean value), and by over 0.1 eV in 3 of 11. One ordered boundary or interface at 0 K isn't a real one, which is more disordered and has many routes. Perfect IrAl is barely stable against vacancies, and in r²SCAN slightly unstable. ", "lab_check": "Too few measurements could be compared to pass or fail our migration barriers in conducting compounds. The mean error of r²SCAN was 1.56 eV for 3 loosely measured activation energies of guests in films of TiN (205% of their size, with all of ours too high). Such measurements disagree widely, and a film may have open gaps between its grains.", "clean_boundary": {"method": "r²SCAN", "crystal": "CsCl type", "sigma": 3, "disorientation_deg": 60.0, "energy_J_m2": 0.603, "excess_volume_A": 0.17, "work_of_separation_J_m2": 4.16, "roomiest_hole_radius_A": 1.9, "roomiest_hole_radius_in_the_bulk_A": 1.67, "repeat_in_coincidence_cells": 1, "found_by": "A search of 1,282 trials on interatomic potentials, ranked by the learned PET-MAD, varied the grains' slide, the boundary's number of atoms and its repeat, at the crystal's composition. r²SCAN relaxed the lowest candidates, and this is the lowest of those that ended soundly, or the simplest that ties with it."}, "in_the_perfect_crystal": [{"defect": "Zn in place of Al, with one Al vacancy", "searched": {"PET-MAD": {"starts": 20, "forms": 6, "paths": 6}, "r²SCAN": {"forms": 6, "paths": 2, "further_tops_looked_at": 1}}, "forms": [{"form": "A", "Zn": {"neighbours_A": {"Ir": [2.62, 2.62, 2.62, 2.62, 2.62, 2.62, 2.62, 2.62], "Al": [2.97, 2.97, 2.98, 2.98, 2.98, 2.98]}, "next_atom_beyond_those_A": 4.23, "Voronoi_volume_A3": 13.7, "from_the_nearest_Al_site_A": 0.0, "Bader_charge_e": 0.64}, "emptiest_Al_site_before_it_was_emptied": {"neighbours_A": {"Ir": [2.59, 2.59, 2.59, 2.59, 2.59, 2.59, 2.59, 2.59], "Al": [2.99, 2.99, 2.99, 2.99, 2.99, 2.99]}, "next_atom_beyond_those_A": 4.23, "Voronoi_volume_A3": 13.4}, "nearest_atom_to_that_site_now_A": 2.6, "Zn_to_that_A": 8.47, "over_the_lowest_form_eV": {"r²SCAN": 0.0}}, {"form": "B", "Zn": {"neighbours_A": {"Ir": [2.61, 2.61, 2.61, 2.61, 2.62, 2.62, 2.62, 2.62], "Al": [2.97, 2.97, 2.98, 2.98, 2.99, 2.99]}, "next_atom_beyond_those_A": 4.23, "Voronoi_volume_A3": 13.6, "from_the_nearest_Al_site_A": 0.0, "Bader_charge_e": 0.64}, "emptiest_Al_site_before_it_was_emptied": {"neighbours_A": {"Ir": [2.59, 2.59, 2.59, 2.59, 2.59, 2.59, 2.59, 2.59], "Al": [2.99, 2.99, 2.99, 2.99, 2.99, 2.99]}, "next_atom_beyond_those_A": 4.23, "Voronoi_volume_A3": 13.4}, "nearest_atom_to_that_site_now_A": 2.59, "Zn_to_that_A": 6.69, "over_the_lowest_form_eV": {"r²SCAN": 0.03}}, {"form": "C", "Zn": {"neighbours_A": {"Ir": [2.6, 2.6, 2.62, 2.62, 2.62, 2.62, 2.63, 2.63], "Al": [2.95, 2.95, 2.97, 2.97, 2.99, 2.99]}, "next_atom_beyond_those_A": 4.21, "Voronoi_volume_A3": 13.6, "from_the_nearest_Al_site_A": 0.02, "Bader_charge_e": 0.63}, "emptiest_Al_site_before_it_was_emptied": {"neighbours_A": {"Ir": [2.59, 2.59, 2.59, 2.59, 2.59, 2.59, 2.59, 2.59], "Al": [2.99, 2.99, 2.99, 2.99, 2.99, 2.99]}, "next_atom_beyond_those_A": 4.23, "Voronoi_volume_A3": 13.4}, "nearest_atom_to_that_site_now_A": 2.58, "Zn_to_that_A": 4.22, "over_the_lowest_form_eV": {"r²SCAN": 0.07}}, {"form": "D", "Zn": {"neighbours_A": {"Ir": [2.58, 2.58, 2.58, 2.58, 2.65, 2.65, 2.65, 2.65], "Al": [2.96, 2.96, 2.96, 2.96, 3.05]}, "next_atom_beyond_those_A": 4.13, "Voronoi_volume_A3": 14.0, "from_the_nearest_Al_site_A": 0.07, "Bader_charge_e": 0.61}, "emptiest_Al_site_before_it_was_emptied": {"neighbours_A": {"Ir": [2.59, 2.59, 2.59, 2.59, 2.59, 2.59, 2.59, 2.59], "Al": [2.99, 2.99, 2.99, 2.99, 2.99, 2.99]}, "next_atom_beyond_those_A": 4.23, "Voronoi_volume_A3": 13.4}, "nearest_atom_to_that_site_now_A": 2.6, "Zn_to_that_A": 2.93, "over_the_lowest_form_eV": {"r²SCAN": 0.17}}], "main_hops": [{"hop": 1, "between_forms": ["D", "D"], "atoms_that_move_A": [["Zn", 2.86]], "Zn_at_the_top": {"neighbours_A": {"Ir": [2.32, 2.32, 2.32, 2.33]}, "next_atom_beyond_those_A": 3.3, "Voronoi_volume_A3": 17.4, "Bader_charge_e": 0.53}, "top_over_its_two_ends_eV": {"r²SCAN": [1.94, 1.94]}, "top_over_the_lowest_form_eV": {"r²SCAN": 2.11}}, {"hop": 2, "between_forms": ["C", "D"], "atoms_that_move_A": [["Al", 2.86]], "Al_at_the_top": {"neighbours_A": {"Ir": [2.3, 2.3, 2.31, 2.31]}, "next_atom_beyond_those_A": 3.28, "Voronoi_volume_A3": 17.2, "Bader_charge_e": 2.18}, "top_over_its_two_ends_eV": {"r²SCAN": [2.51, 2.41]}, "top_over_the_lowest_form_eV": {"r²SCAN": 2.58}}], "lowest_route_in_any_direction": {"hops_in_a_repeat": 5, "repeat_A": 2.99, "highest_hop": 2, "migration_barrier_eV": {"r²SCAN": 2.58, "PBEsol": 2.53, "RPBE": 2.28}}}], "at_the_boundary": [{"defect": "Zn in place of Al, with one Al vacancy", "searched": {"PET-MAD": {"starts": 76, "forms": 62, "paths": 126}, "r²SCAN": {"forms": 17, "paths": 8, "further_tops_looked_at": 9}}, "forms": [{"form": "A", "Zn": {"height_A": 1.26, "neighbours_A": {"Al": [2.57, 2.95, 2.95, 3.0, 3.0, 3.02], "Ir": [2.62, 2.63, 2.64, 2.66, 2.66, 2.67, 2.68]}, "next_atom_beyond_those_A": 3.64, "Voronoi_volume_A3": 14.2, "from_the_nearest_Al_site_A": 0.08, "Bader_charge_e": 0.47}, "emptiest_Al_site_before_it_was_emptied": {"height_A": 1.33, "neighbours_A": {"Ir": [2.58, 2.58, 2.58, 2.58, 2.61, 2.65, 2.65], "Al": [2.67, 2.95, 2.95, 2.98, 3.03, 3.03]}, "next_atom_beyond_those_A": 3.73, "Voronoi_volume_A3": 13.9}, "nearest_atom_to_that_site_now_A": 2.31, "Zn_to_that_A": 5.79, "over_the_lowest_form_eV": {"r²SCAN": 0.0}}, {"form": "B", "Zn": {"height_A": 0.77, "neighbours_A": {"Ir": [2.58, 2.58, 2.66, 2.67, 2.85, 2.86, 3.12], "Al": [2.8, 2.81, 3.19, 3.19]}, "next_atom_beyond_those_A": 3.33, "Voronoi_volume_A3": 17.2, "from_the_nearest_Al_site_A": 0.57, "Bader_charge_e": 0.58}, "emptiest_Al_site_before_it_was_emptied": {"height_A": 1.33, "neighbours_A": {"Ir": [2.58, 2.58, 2.58, 2.58, 2.61, 2.65, 2.65], "Al": [2.67, 2.95, 2.95, 2.98, 3.03, 3.03]}, "next_atom_beyond_those_A": 3.73, "Voronoi_volume_A3": 13.9}, "nearest_atom_to_that_site_now_A": 2.1, "Zn_to_that_A": 2.1, "over_the_lowest_form_eV": {"r²SCAN": 0.05}}, {"form": "C", "Zn": {"height_A": 1.27, "neighbours_A": {"Al": [2.57, 2.96, 2.98, 2.98, 2.99, 3.0], "Ir": [2.61, 2.61, 2.61, 2.63, 2.63, 2.66, 2.66]}, "next_atom_beyond_those_A": 3.69, "Voronoi_volume_A3": 14.0, "from_the_nearest_Al_site_A": 0.07, "Bader_charge_e": 0.48}, "emptiest_Al_site_before_it_was_emptied": {"height_A": 1.33, "neighbours_A": {"Ir": [2.58, 2.58, 2.58, 2.58, 2.61, 2.65, 2.65], "Al": [2.67, 2.95, 2.95, 2.98, 3.03, 3.03]}, "next_atom_beyond_those_A": 3.73, "Voronoi_volume_A3": 13.9}, "nearest_atom_to_that_site_now_A": 2.31, "Zn_to_that_A": 4.98, "over_the_lowest_form_eV": {"r²SCAN": 0.08}}, {"form": "D", "Zn": {"height_A": 0.04, "neighbours_A": {"Ir": [2.62, 2.63, 2.67, 2.68, 2.69, 2.7, 2.71, 2.74], "Al": [2.83, 2.96, 3.01, 3.04, 3.08]}, "next_atom_beyond_those_A": 4.09, "Voronoi_volume_A3": 14.7, "from_the_nearest_Al_site_A": 0.07, "Bader_charge_e": 0.59}, "emptiest_Al_site_before_it_was_emptied": {"height_A": 1.33, "neighbours_A": {"Ir": [2.58, 2.58, 2.58, 2.58, 2.61, 2.65, 2.65], "Al": [2.67, 2.95, 2.95, 2.98, 3.03, 3.03]}, "next_atom_beyond_those_A": 3.73, "Voronoi_volume_A3": 13.9}, "nearest_atom_to_that_site_now_A": 2.27, "Zn_to_that_A": 2.97, "over_the_lowest_form_eV": {"r²SCAN": 0.29}}, {"form": "E", "Zn": {"height_A": 2.47, "neighbours_A": {"Ir": [2.58, 2.58, 2.61, 2.63, 2.64, 2.64, 2.65, 2.67], "Al": [2.93, 2.93, 3.0, 3.01, 3.01, 3.06]}, "next_atom_beyond_those_A": 4.23, "Voronoi_volume_A3": 13.8, "from_the_nearest_Al_site_A": 0.04, "Bader_charge_e": 0.62}, "emptiest_Al_site_before_it_was_emptied": {"height_A": 2.49, "neighbours_A": {"Ir": [2.55, 2.55, 2.58, 2.6, 2.62, 2.62, 2.63, 2.63], "Al": [2.95, 2.95, 3.01, 3.01, 3.02, 3.06]}, "next_atom_beyond_those_A": 4.23, "Voronoi_volume_A3": 13.5}, "nearest_atom_to_that_site_now_A": 2.54, "Zn_to_that_A": 6.52, "over_the_lowest_form_eV": {"r²SCAN": 0.64}}, {"form": "F", "Zn": {"height_A": 0.02, "neighbours_A": {"Ir": [2.62, 2.64, 2.65, 2.68, 2.7, 2.7, 2.72, 2.72], "Al": [2.98, 2.98, 3.0, 3.0, 3.05, 3.07]}, "next_atom_beyond_those_A": 4.18, "Voronoi_volume_A3": 14.5, "from_the_nearest_Al_site_A": 0.04, "Bader_charge_e": 0.62}, "emptiest_Al_site_before_it_was_emptied": {"height_A": 2.49, "neighbours_A": {"Ir": [2.55, 2.55, 2.58, 2.6, 2.62, 2.62, 2.63, 2.63], "Al": [2.95, 2.95, 3.01, 3.01, 3.02, 3.06]}, "next_atom_beyond_those_A": 4.23, "Voronoi_volume_A3": 13.5}, "nearest_atom_to_that_site_now_A": 2.55, "Zn_to_that_A": 4.19, "over_the_lowest_form_eV": {"r²SCAN": 0.66}}, {"form": "G", "Zn": {"height_A": 1.25, "neighbours_A": {"Al": [2.52, 2.93, 3.0, 3.0, 3.04], "Ir": [2.59, 2.61, 2.63, 2.67, 2.67, 2.68, 2.7]}, "next_atom_beyond_those_A": 3.64, "Voronoi_volume_A3": 14.7, "from_the_nearest_Al_site_A": 0.11, "Bader_charge_e": 0.43}, "emptiest_Al_site_before_it_was_emptied": {"height_A": 0.0, "neighbours_A": {"Ir": [2.59, 2.59, 2.66, 2.66, 2.67, 2.67, 2.67, 2.67], "Al": [3.03, 3.03, 3.03, 3.03, 3.06, 3.06]}, "next_atom_beyond_those_A": 4.23, "Voronoi_volume_A3": 14.3}, "nearest_atom_to_that_site_now_A": 2.59, "Zn_to_that_A": 2.93, "over_the_lowest_form_eV": {"r²SCAN": 0.72}}, {"form": "H", "Zn": {"height_A": 0.06, "neighbours_A": {"Ir": [2.61, 2.63, 2.65, 2.65, 2.66, 2.72, 2.72, 2.72], "Al": [2.99, 3.0, 3.02, 3.02, 3.09]}, "next_atom_beyond_those_A": 4.19, "Voronoi_volume_A3": 14.8, "from_the_nearest_Al_site_A": 0.06, "Bader_charge_e": 0.6}, "emptiest_Al_site_before_it_was_emptied": {"height_A": 2.49, "neighbours_A": {"Ir": [2.55, 2.55, 2.58, 2.6, 2.62, 2.62, 2.63, 2.63], "Al": [2.95, 2.95, 3.01, 3.01, 3.02, 3.06]}, "next_atom_beyond_those_A": 4.23, "Voronoi_volume_A3": 13.5}, "nearest_atom_to_that_site_now_A": 2.56, "Zn_to_that_A": 3.01, "over_the_lowest_form_eV": {"r²SCAN": 0.73}}, {"form": "I", "Zn": {"height_A": 2.42, "neighbours_A": {"Ir": [2.56, 2.56, 2.6, 2.6, 2.64, 2.67, 2.68, 2.7], "Al": [2.91, 2.92, 3.0, 3.0, 3.07]}, "next_atom_beyond_those_A": 4.16, "Voronoi_volume_A3": 14.1, "from_the_nearest_Al_site_A": 0.08, "Bader_charge_e": 0.59}, "emptiest_Al_site_before_it_was_emptied": {"height_A": 0.0, "neighbours_A": {"Ir": [2.59, 2.59, 2.66, 2.66, 2.67, 2.67, 2.67, 2.67], "Al": [3.03, 3.03, 3.03, 3.03, 3.06, 3.06]}, "next_atom_beyond_those_A": 4.23, "Voronoi_volume_A3": 14.3}, "nearest_atom_to_that_site_now_A": 2.61, "Zn_to_that_A": 2.98, "over_the_lowest_form_eV": {"r²SCAN": 0.98}}, {"form": "J", "Zn": {"height_A": 2.47, "neighbours_A": {"Ir": [2.57, 2.58, 2.61, 2.63, 2.64, 2.65, 2.65, 2.67], "Al": [2.91, 2.99, 2.99, 3.01, 3.02, 3.02]}, "next_atom_beyond_those_A": 4.21, "Voronoi_volume_A3": 13.8, "from_the_nearest_Al_site_A": 0.04, "Bader_charge_e": 0.63}, "emptiest_Al_site_before_it_was_emptied": {"height_A": 0.0, "neighbours_A": {"Ir": [2.59, 2.59, 2.66, 2.66, 2.67, 2.67, 2.67, 2.67], "Al": [3.03, 3.03, 3.03, 3.03, 3.06, 3.06]}, "next_atom_beyond_those_A": 4.23, "Voronoi_volume_A3": 14.3}, "nearest_atom_to_that_site_now_A": 2.59, "Zn_to_that_A": 5.19, "over_the_lowest_form_eV": {"r²SCAN": 1.0}}], "main_hops": [{"hop": 1, "between_forms": ["D", "G"], "atoms_that_move_A": [["Zn", 2.87]], "Zn_at_the_top": {"height_A": 0.62, "neighbours_A": {"Al": [2.37], "Ir": [2.37, 2.43, 2.45, 2.73]}, "next_atom_beyond_those_A": 3.09, "Voronoi_volume_A3": 17.7, "Bader_charge_e": 0.31}, "top_over_its_two_ends_eV": {"r²SCAN": [1.43, 1.0]}, "top_over_the_lowest_form_eV": {"r²SCAN": 1.72}}, {"hop": 2, "between_forms": ["D", "F"], "atoms_that_move_A": [["Al", 2.78]], "Al_at_the_top": {"height_A": 1.76, "neighbours_A": {"Ir": [2.33, 2.33, 2.34, 2.38]}, "next_atom_beyond_those_A": 3.17, "Voronoi_volume_A3": 17.5, "Bader_charge_e": 2.14}, "top_over_its_two_ends_eV": {"r²SCAN": [1.96, 1.59]}, "top_over_the_lowest_form_eV": {"r²SCAN": 2.25}}, {"hop": 3, "between_forms": ["H", "I"], "atoms_that_move_A": [["Zn", 2.94]], "Zn_at_the_top": {"height_A": 1.28, "neighbours_A": {"Ir": [2.34, 2.35, 2.35, 2.37]}, "next_atom_beyond_those_A": 3.21, "Voronoi_volume_A3": 18.1, "Bader_charge_e": 0.51}, "top_over_its_two_ends_eV": {"r²SCAN": [1.82, 1.57]}, "top_over_the_lowest_form_eV": {"r²SCAN": 2.55}}, {"hop": 4, "between_forms": ["one that isn't listed", "one that isn't listed"], "atoms_that_move_A": [["Al", 2.93]], "Al_at_the_top": {"height_A": 1.26, "neighbours_A": {"Ir": [2.31, 2.31, 2.34, 2.35]}, "next_atom_beyond_those_A": 3.17, "Voronoi_volume_A3": 17.8, "Bader_charge_e": 2.16}, "top_over_the_lowest_form_eV": {"r²SCAN": 2.99}}, {"hop": 5, "between_forms": ["J", "E"], "atoms_that_move_A": [["Al", 2.94]], "Al_at_the_top": {"height_A": 1.29, "neighbours_A": {"Ir": [2.31, 2.32, 2.33, 2.35]}, "next_atom_beyond_those_A": 3.2, "Voronoi_volume_A3": 17.8, "Bader_charge_e": 2.16}, "top_over_its_two_ends_eV": {"r²SCAN": [2.05, 2.4]}, "top_over_the_lowest_form_eV": {"r²SCAN": 3.05}}], "lowest_route_along_[1-10]": {"hops_in_a_repeat": 6, "repeat_A": {"[1-10]": 4.23, "[11-1]": 0.0}, "highest_hop": 2, "migration_barrier_eV": {"r²SCAN": 2.25, "PBEsol": 2.22, "RPBE": 1.96}}, "lowest_route_along_[11-1]": {"hops_in_a_repeat": 14, "repeat_A": {"[1-10]": 0.0, "[11-1]": 5.18}, "highest_hop": 5, "migration_barrier_eV": {"r²SCAN": 3.05, "PBEsol": 3.03, "RPBE": 2.73}}}], "result": {"in the perfect crystal": {"migration_barrier_eV": {"r²SCAN": 2.58, "PBEsol": 2.53, "RPBE": 2.28}}, "along [1-10]": {"migration_barrier_eV": {"r²SCAN": 2.25, "PBEsol": 2.22, "RPBE": 1.96}}, "along [11-1]": {"migration_barrier_eV": {"r²SCAN": 3.05, "PBEsol": 3.03, "RPBE": 2.73}}, "segregation_energy_eV_negative_if_bound": {"r²SCAN": 0.52, "PBEsol": 0.48, "RPBE": 0.49}, "easiest_top_over_the_lowest_state_in_the_perfect_crystal_eV": {"r²SCAN": 2.77, "PBEsol": 2.71, "RPBE": 2.45}, "easiest_direction_less_the_perfect_crystal_eV": {"r²SCAN": -0.33, "PBEsol": -0.3, "RPBE": -0.32}, "agreement": "The methods agree on the sign. In r²SCAN, PBEsol and RPBE the migration barrier is lower along the boundary. They span 0.03 eV, or 9% of the largest.", "with_the_segregation_energy_counted": {"about": "That difference plus the segregation energy is the change in the activation energy of the flux that this defect carries, while it's dilute and in equilibrium with the perfect crystal. A strongly bound one soon fills its sites, and then gains less. Another defect may carry more.", "easiest_direction_less_the_perfect_crystal_eV": {"r²SCAN": 0.19, "PBEsol": 0.18, "RPBE": 0.17}, "agreement": "The methods agree on the sign. In r²SCAN, PBEsol and RPBE that flux has a higher activation energy along the boundary. They span 0.02 eV, or 11% of the largest."}, "log10_rates": {"about": "The common logarithm of (kT/h) exp(−E/kT), per second, with that migration barrier as E. The prefactor is assumed, and entropies and correlation are left out, so it may be off by a few powers of ten. It's for a defect that is already there.", "at_100_C": {"easiest direction": {"r²SCAN": -17.5, "PBEsol": -17.1, "RPBE": -13.6, "spread": 3.9}, "perfect crystal": {"r²SCAN": -22.0, "PBEsol": -21.3, "RPBE": -17.9, "spread": 4.1}}, "at_400_C": {"easiest direction": {"r²SCAN": -3.7, "PBEsol": -3.5, "RPBE": -1.5, "spread": 2.2}, "perfect crystal": {"r²SCAN": -6.2, "PBEsol": -5.8, "RPBE": -3.9, "spread": 2.3}}}}, "structures": {"of": "Zn in place of Al, with one Al vacancy, at the boundary, relaxed in r²SCAN", "cell_A": [[8.4672, 5.1851, 0.0], [-8.4672, 5.1851, 0.0], [0.0, 0.0, 24.7844]], "boundary_at_z_A": 12.39, "symbols": "Ir Ir Ir Ir Ir Ir Ir Ir Ir Ir Ir Ir Al Al Al Al Al Al Al Al Al Al Al Al Ir Ir Ir Ir Ir Ir Ir Ir Ir Ir Ir Ir Ir Ir Ir Ir Ir Ir Ir Ir Ir Ir Ir Ir Ir Ir Ir Ir Ir Ir Ir Ir Ir Ir Ir Ir Ir Ir Ir Ir Ir Ir Ir Ir Ir Ir Ir Ir Ir Ir Ir Ir Ir Ir Ir Ir Ir Ir Ir Ir Ir Ir Ir Ir Ir Ir Ir Ir Al Al Al Al Al Al Al Al Al Al Al Al Al Al Al Al Al Al Al Al Al Al Al Al Al Al Al Al Al Al Al Al Al Al Al Al Al Al Al Al Al Al Al Al Al Al Al Al Al Al Al Al Al Al Al Al Al Al Al Al Al Al Al Al Al Al Zn", "lowest_form_A": [[-2.12, 6.96, 0.0], [-4.23, 8.66, 1.37], [-4.23, 8.66, 23.42], [2.12, 1.78, 0.0], [0.0, 3.48, 1.37], [0.0, 3.48, 23.42], [2.12, 6.96, 0.0], [0.0, 8.66, 1.37], [0.0, 8.66, 23.42], [6.35, 6.96, 0.0], [4.23, 8.66, 1.37], [4.23, 8.66, 23.42], [-2.12, 9.56, 0.0], [-4.23, 6.09, 1.33], [-4.23, 6.09, 23.45], [2.12, 4.37, 0.0], [0.0, 0.9, 1.33], [0.0, 0.9, 23.45], [2.12, 9.56, 0.0], [0.0, 6.09, 1.33], [0.0, 6.09, 23.45], [6.35, 9.56, 0.0], [4.23, 6.09, 1.33], [4.23, 6.09, 23.45], [-2.12, 5.2, 2.53], [-4.24, 6.92, 3.78], [-2.12, 8.64, 4.99], [-4.24, 5.18, 6.21], [-2.12, 6.9, 7.43], [-4.24, 8.62, 8.62], [-2.11, 10.36, 9.86], [-4.24, 6.84, 11.07], [-2.06, 8.58, 12.41], [-4.24, 6.93, 13.75], [-2.11, 10.37, 14.92], [-4.24, 8.64, 16.17], [-2.13, 6.91, 17.37], [-4.23, 5.19, 18.58], [-2.12, 8.65, 19.8], [-4.23, 6.92, 21.01], [-2.12, 5.2, 22.26], [2.12, 0.01, 2.53], [-0.0, 1.73, 3.78], [2.12, 3.46, 4.99], [0.0, -0.01, 6.21], [2.11, 1.71, 7.43], [0.0, 3.44, 8.62], [2.11, 5.18, 9.86], [0.01, 1.72, 11.03], [2.04, 3.39, 12.41], [-0.01, 1.72, 13.76], [2.11, 5.18, 14.92], [-0.0, 3.44, 16.16], [2.12, 1.73, 17.37], [0.01, -0.01, 18.58], [2.12, 3.46, 19.8], [0.0, 1.73, 21.0], [2.12, 0.01, 22.26], [2.12, 5.2, 2.53], [-0.0, 6.92, 3.78], [2.12, 8.64, 4.99], [-0.0, 5.18, 6.21], [2.11, 6.9, 7.42], [-0.0, 8.62, 8.62], [2.13, 10.35, 9.89], [-0.01, 6.9, 11.03], [2.0, 8.57, 12.36], [0.01, 6.91, 13.76], [2.12, 10.37, 14.91], [-0.0, 8.62, 16.16], [2.1, 6.9, 17.36], [-0.01, 5.18, 18.58], [2.12, 8.64, 19.8], [-0.0, 6.92, 21.0], [2.12, 5.2, 22.26], [6.35, 5.2, 2.53], [4.23, 6.92, 3.78], [6.35, 8.64, 4.99], [4.23, 5.18, 6.2], [6.35, 6.9, 7.42], [4.23, 8.63, 8.64], [6.34, 10.35, 9.89], [4.23, 6.94, 11.04], [6.45, 8.57, 12.36], [4.23, 6.9, 13.73], [6.34, 10.37, 14.91], [4.23, 8.62, 16.16], [6.36, 6.9, 17.36], [4.23, 5.19, 18.58], [6.35, 8.64, 19.8], [4.23, 6.92, 21.0], [6.35, 5.2, 22.26], [-2.12, 7.78, 2.5], [-4.24, 9.52, 3.76], [-2.12, 6.05, 4.98], [-4.24, 7.77, 6.22], [-2.12, 9.5, 7.44], [-4.23, 6.02, 8.68], [-2.14, 7.77, 9.93], [-2.12, 5.97, 12.43], [-4.24, 9.48, 13.7], [-2.12, 7.77, 14.88], [-4.23, 6.0, 16.08], [-2.11, 9.51, 17.34], [-4.23, 7.78, 18.58], [-2.12, 6.05, 19.81], [-4.23, 9.52, 21.03], [-2.12, 7.79, 22.28], [2.12, 2.6, 2.5], [-0.0, 4.33, 3.76], [2.12, 0.86, 4.98], [-0.0, 2.58, 6.21], [2.12, 4.31, 7.44], [0.01, 0.84, 8.67], [2.14, 2.59, 9.93], [0.01, 4.31, 11.07], [2.12, 0.79, 12.44], [-0.01, 4.31, 13.73], [2.12, 2.59, 14.88], [0.03, 0.84, 16.11], [2.11, 4.32, 17.34], [0.0, 2.59, 18.58], [2.12, 0.86, 19.81], [-0.0, 4.33, 21.03], [2.12, 2.6, 22.28], [2.12, 7.78, 2.5], [-0.0, 9.51, 3.76], [2.12, 6.05, 4.98], [-0.0, 7.77, 6.21], [2.12, 9.5, 7.45], [-0.01, 6.02, 8.67], [2.12, 7.78, 9.91], [-0.01, 9.49, 11.06], [2.12, 5.99, 12.39], [0.01, 9.5, 13.73], [2.16, 7.82, 14.84], [-0.03, 6.03, 16.11], [2.13, 9.5, 17.33], [-0.0, 7.77, 18.58], [2.12, 6.05, 19.8], [0.0, 9.51, 21.03], [2.12, 7.78, 22.28], [6.35, 7.78, 2.5], [4.23, 9.51, 3.76], [6.35, 6.05, 4.98], [4.23, 7.78, 6.23], [6.34, 9.5, 7.45], [4.23, 6.03, 8.68], [6.34, 7.78, 9.91], [4.23, 9.47, 11.42], [6.34, 5.99, 12.39], [6.3, 7.82, 14.85], [4.23, 6.05, 16.11], [6.34, 9.5, 17.33], [4.23, 7.78, 18.54], [6.35, 6.05, 19.8], [4.23, 9.51, 21.02], [6.35, 7.78, 22.28], [-4.24, 9.46, 11.13]], "top_of_the_easiest_route_A": [[-2.12, 6.96, 0.0], [-4.23, 8.66, 1.37], [-4.23, 8.66, 23.42], [2.12, 1.78, 0.0], [0.0, 3.48, 1.37], [0.0, 3.48, 23.42], [2.12, 6.96, 0.0], [0.0, 8.66, 1.37], [0.0, 8.66, 23.42], [6.35, 6.96, 0.0], [4.23, 8.66, 1.37], [4.23, 8.66, 23.42], [-2.12, 9.56, 0.0], [-4.23, 6.09, 1.33], [-4.23, 6.09, 23.45], [2.12, 4.37, 0.0], [0.0, 0.9, 1.33], [0.0, 0.9, 23.45], [2.12, 9.56, 0.0], [0.0, 6.09, 1.33], [0.0, 6.09, 23.45], [6.35, 9.56, 0.0], [4.23, 6.09, 1.33], [4.23, 6.09, 23.45], [-2.12, 5.2, 2.52], [-4.23, 6.93, 3.77], [-2.11, 8.66, 4.96], [-4.22, 5.19, 6.18], [-2.11, 6.94, 7.37], [-4.23, 8.64, 8.6], [-2.1, 10.37, 9.87], [-4.25, 6.93, 11.01], [-2.16, 8.59, 12.41], [-4.25, 6.89, 13.76], [-2.13, 10.33, 14.93], [-4.24, 8.61, 16.18], [-2.12, 6.9, 17.38], [-4.24, 5.17, 18.59], [-2.12, 8.64, 19.81], [-4.24, 6.91, 21.01], [-2.12, 5.2, 22.26], [2.12, 0.02, 2.52], [0.0, 1.74, 3.77], [2.12, 3.46, 4.97], [0.02, -0.0, 6.19], [2.12, 1.72, 7.4], [0.05, 3.45, 8.54], [2.13, 5.19, 9.86], [0.11, 1.53, 11.12], [2.19, 3.37, 12.43], [-0.01, 1.69, 13.79], [2.08, 5.14, 14.91], [-0.01, 3.43, 16.17], [2.11, 1.7, 17.38], [-0.01, -0.02, 18.59], [2.11, 3.45, 19.81], [-0.0, 1.73, 21.01], [2.12, 0.01, 22.26], [2.12, 5.2, 2.52], [0.0, 6.92, 3.77], [2.13, 8.65, 4.97], [0.0, 5.19, 6.18], [2.12, 6.91, 7.4], [0.02, 8.63, 8.59], [2.14, 10.34, 9.86], [0.02, 6.92, 11.02], [2.12, 8.58, 12.41], [0.01, 6.86, 13.73], [2.1, 10.34, 14.94], [-0.01, 8.61, 16.17], [2.1, 6.89, 17.38], [-0.01, 5.17, 18.59], [2.11, 8.64, 19.81], [-0.0, 6.91, 21.01], [2.11, 5.2, 22.26], [6.35, 5.2, 2.52], [4.24, 6.92, 3.78], [6.35, 8.66, 4.97], [4.23, 5.19, 6.2], [6.36, 6.91, 7.4], [4.23, 8.64, 8.61], [6.29, 10.52, 9.75], [4.25, 6.91, 11.06], [6.15, 8.5, 12.62], [4.19, 6.86, 13.8], [6.35, 10.33, 14.94], [4.21, 8.61, 16.19], [6.34, 6.89, 17.39], [4.22, 5.17, 18.59], [6.34, 8.64, 19.81], [4.23, 6.91, 21.01], [6.35, 5.2, 22.26], [-2.12, 7.79, 2.5], [-4.23, 9.52, 3.75], [-2.11, 6.06, 4.96], [-4.23, 7.78, 6.2], [-2.11, 9.52, 7.44], [-4.27, 6.06, 8.62], [-2.11, 7.84, 9.9], [-4.24, 9.5, 11.05], [-4.24, 9.47, 13.72], [-2.11, 7.73, 14.86], [-4.23, 6.02, 16.13], [-2.13, 9.48, 17.36], [-4.24, 7.76, 18.59], [-2.12, 6.04, 19.82], [-4.24, 9.51, 21.04], [-2.12, 7.78, 22.29], [2.12, 2.6, 2.5], [0.0, 4.34, 3.75], [2.12, 0.87, 4.97], [-0.01, 2.58, 6.19], [2.14, 4.34, 7.43], [-0.02, 0.87, 8.66], [2.08, 2.63, 9.94], [2.18, 0.78, 12.4], [-0.02, 4.27, 13.5], [2.1, 2.57, 14.89], [-0.01, 0.84, 16.15], [2.1, 4.3, 17.34], [-0.0, 2.58, 18.58], [2.11, 0.86, 19.82], [-0.0, 4.32, 21.04], [2.12, 2.6, 22.29], [2.12, 7.79, 2.5], [0.0, 9.52, 3.75], [2.12, 6.05, 4.97], [0.01, 7.78, 6.19], [2.15, 9.5, 7.44], [0.02, 6.03, 8.67], [2.14, 7.76, 9.9], [0.0, 9.39, 11.04], [2.13, 5.96, 12.34], [-0.02, 9.46, 13.71], [2.09, 7.74, 14.88], [-0.01, 6.01, 16.12], [2.1, 9.49, 17.36], [-0.01, 7.76, 18.58], [2.11, 6.04, 19.82], [-0.0, 9.51, 21.04], [2.12, 7.78, 22.29], [6.35, 7.79, 2.5], [4.24, 9.52, 3.75], [6.36, 6.06, 5.0], [4.25, 7.78, 6.21], [6.35, 9.48, 7.45], [4.26, 6.08, 8.69], [7.38, 8.66, 10.63], [4.3, 9.46, 11.03], [6.34, 5.98, 12.36], [4.18, 9.49, 13.75], [6.34, 7.73, 14.96], [4.21, 6.01, 16.14], [6.34, 9.49, 17.35], [4.22, 7.76, 18.59], [6.34, 6.04, 19.82], [4.23, 9.51, 21.04], [6.35, 7.78, 22.29], [-2.11, 5.93, 12.35]]}, "run_times": ["search for forms and paths on the learned potential PET-MAD (159 atoms): 1,557 s on 16 vCPUs (AMD EPYC).", "r²SCAN relaxations of forms, paths and saddles in the DFT code, 11 runs (159 atoms): 13 to 103 s each on one H100.", "force constants on the learned potential PET-MAD, from which DFT's optimiser starts, 10 runs (159 atoms): 38 to 185 s each on 8 vCPUs (AMD EPYC, Intel Xeon).", "search for forms and paths on the learned potential PET-MAD, 10 runs (127 to 159 atoms): 2 to 295 s each on 8 vCPUs (AMD EPYC, Intel Xeon).", "r²SCAN single point, with a search for lower electronic states, in the DFT code, 24 runs (127 to 432 atoms): 37 to 97 s each on one H100.", "PBEsol stresses of the perfect crystal, for its lattice, in the DFT code (2 atoms): 8 s on 16 vCPUs (AMD EPYC).", "PBEsol single point, with a search for lower electronic states, in the DFT code, 8 runs (127 to 159 atoms): 17 to 22 s each on one H100.", "RPBE stresses of the perfect crystal, for its lattice, in the DFT code (2 atoms): 8 s on 16 vCPUs (AMD EPYC).", "RPBE single point, with a search for lower electronic states, in the DFT code, 8 runs (127 to 159 atoms): 17 to 24 s each on one H100.", "r²SCAN single point, with a search for lower electronic states, in the DFT code, 2 runs (128 to 160 atoms): 322 to 694 s each on 16 vCPUs (AMD EPYC).", "PBEsol single point, with a search for lower electronic states, in the DFT code, 2 runs (128 to 160 atoms): 93 to 241 s each on 16 vCPUs (AMD EPYC).", "RPBE single point, with a search for lower electronic states, in the DFT code, 2 runs (128 to 160 atoms): 83 to 266 s each on 16 vCPUs (AMD EPYC).", "r²SCAN relaxations of forms, paths and saddles in the DFT code, 7 runs (127 atoms): 266 to 585 s each on 8 vCPUs (AMD EPYC 9755).", "r²SCAN relaxation (127 atoms): 193 s on 8 vCPUs (AMD EPYC 9755).", "r²SCAN relaxation (431 atoms): 18 s on one H100."]}